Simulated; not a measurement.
{"series": "Pairs of As on a site of Si with a defect between the sites in 4H-SiC, at the charge -1", "what_changes": "the partner", "about": "These values are gathered from the members' own records, and the series may have further members that aren't given here. A pair of members is compared in the methods that have both. The methods disagree on it if two put it in opposite orders, each by more than any stated margin, and it's otherwise too close to tell if one is within that margin. Signs are counted likewise. A percentage is null where the mean size is within the margin. Agreement between methods doesn't show that they're right.", "quantities": [{"quantity": "the relaxation volume with the Fermi level tied to the valence band's edge, in Å³", "methods_and_checks": ["Plane-wave PAW DFT, from supercells' stresses, with each method on its own lattice. Against measurements, and as a share of their mean size, HSE06 missed the volumes of 12 dopants in Si, Ge, GaAs and diamond by 20% on average, the pressure shifts of 16 levels in Si, Ge, GaAs and InP by 19%, and the traceless dipoles of 6 defects in Si and diamond by 26%, with every clear sign right. Most of those levels' shifts are largely the band's own. No other host was checked, and so no oxide or nitride."], "members": [{"member": "an interstitial C", "HSE06": 14.2, "DD-r²SCAN": 14.4, "r²SCAN": 14.7}, {"member": "an interstitial O", "HSE06": 11.4, "DD-r²SCAN": 11.7, "r²SCAN": 12.0}], "agreement": {"margin": 0.7, "all methods": {"on_each_member's_sign": {"agree": 2, "disagree": 0}, "on_each_pair's_order": {"agree": 1, "disagree": 0}}, "DD-r²SCAN against HSE06": {"on_each_member's_sign": {"agree": 2, "disagree": 0}, "on_each_pair's_order": {"agree": 1, "disagree": 0}, "mean_difference": 0.25, "mean_absolute_difference_as_percent_of_the_mean_size": 2.0, "mean_absolute_difference_in_changes_between_members_as_percent_of_their_mean_size": 3.6}, "r²SCAN against HSE06": {"on_each_member's_sign": {"agree": 2, "disagree": 0}, "on_each_pair's_order": {"agree": 1, "disagree": 0}, "mean_difference": 0.55, "mean_absolute_difference_as_percent_of_the_mean_size": 4.3, "mean_absolute_difference_in_changes_between_members_as_percent_of_their_mean_size": 3.6}}}]}